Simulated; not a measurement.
{"series": "Pd clusters on bare Si(100), with buckled dimers (p(2×2))", "what_changes": "the number of atoms", "about": "These values are gathered from the members' own records, and the series may have further members that aren't given here. A pair of members is compared in the methods that have both. The methods disagree on it if two put it in opposite orders, each by more than any stated margin, and it's otherwise too close to tell if one is within that margin. Signs are counted likewise. A percentage is null where the mean size is within the margin. Agreement between methods doesn't show that they're right.", "quantities": [{"quantity": "heaped less flat, for the whole cluster (positive if flat is lower), in eV", "methods_and_checks": ["Slab DFT in our DFT code, on the lowest flat and heaped clusters that a search with learned potentials and DFT found. Each semilocal method relaxed those, and any hybrid's or VASP's values are single points. A positive binding is a gain. One that breaks or much stretches a bond of the slab counts as reacted, and is used only where no other was found, or where most clusters react. A cluster is heaped if an atom sits on top of others, or stands over 1.2 Å above one and clearly further from the slab, so an upright one counts. Any other is called flat, and can be tilted, puckered or even three-dimensional. Either may be a saddle. This method missed our own marks against measurements. In r²SCAN+rVV10, dimers' binding on metals had a median error of 47% (0.09 eV; always guessing the measured median gives 34%), too strong in 6 of 14, with the right sign in 10 of 11 changes over 0.1 eV. Lone atoms' binding, nearly all on metals, had a median error of 26% (0.53 eV; always guessing the measured median gives 15%), too strong in 21 of 26, with the right sign in 48 of 62 changes over 0.1 eV. Whether the flat cluster of six is the lower gave the observed wetting in 50 of 59 pairs, and wrongly said 'wets' in 9 and 'does not wet' in 0, while guessing that metals alone are wetted gets 50. No nitride, silica or passivated face was among these. The search can miss a form's lowest cluster, and the slab, its mesh or a sheet's cell can be too small. A search of twice the effort from another seed, on 25 random pairs whose surface mostly stays intact, ended over 0.1 eV lower for 8 of 129 structures and as much higher for 1 (by at most 1.2 eV, or 11% of that one's binding against free atoms). It found 6 forms that the first hadn't, and missed 3. With a denser mesh (and a metal one layer thicker) or a wider sheet, the binding per atom of 12 clusters of four against free atoms moved by at most 0.09 eV (2%). Heaped less flat moved by at most 0.11 eV (10% of its mean size), but for one case whose new search missed the lowest heap, by 2.0 eV."], "members": [{"member": "2 atoms", "note": "Its own record lists doubts.", "r²SCAN+rVV10": 0.76, "PBEsol": 0.82, "rev-vdW-DF2": 0.7, "HSE06+D3(BJ)": 0.77}, {"member": "3 atoms", "note": "Its flat form's atoms differ in height by 1.0 Å, so that form isn't a level layer. Its heaped form reaches 1.3 Å deeper than the flat one, into the surface or a hollow of it, and so isn't a mound on top. A reacted structure lies 0.7 eV lower in r²SCAN+rVV10. Its own record lists doubts.", "r²SCAN+rVV10": 0.75, "PBEsol": 0.31, "rev-vdW-DF2": 0.69}, {"member": "4 atoms", "note": "Its flat form's atoms differ in height by 1.0 Å, so that form isn't a level layer. Its heaped form reaches 1.2 Å deeper than the flat one, into the surface or a hollow of it, and so isn't a mound on top. Its own record lists doubts.", "r²SCAN+rVV10": 1.04, "PBEsol": 0.8, "rev-vdW-DF2": 0.65, "HSE06+D3(BJ)": 0.86}, {"member": "5 atoms", "note": "Its flat form's atoms differ in height by 1.3 Å, so that form isn't a level layer. Its heaped form reaches 2.3 Å deeper than the flat one, into the surface or a hollow of it, and so isn't a mound on top. A reacted structure lies 0.6 eV lower in r²SCAN+rVV10. Its own record lists doubts.", "r²SCAN+rVV10": 0.26, "rev-vdW-DF2": 0.23}, {"member": "6 atoms", "note": "Its flat form's atoms differ in height by 1.5 Å, so that form isn't a level layer. A reacted structure lies 0.9 eV lower in r²SCAN+rVV10. Its own record lists doubts.", "r²SCAN+rVV10": 0.49, "rev-vdW-DF2": 0.43, "HSE06+D3(BJ)": 0.31}], "agreement": {"margin": 0.05, "all methods": {"on_each_member's_sign": {"agree": 5, "disagree": 0}, "on_each_pair's_order": {"agree": 7, "disagree": 0, "too_close_to_tell": 3}}, "rev-vdW-DF2 against r²SCAN+rVV10": {"on_each_member's_sign": {"agree": 5, "disagree": 0}, "on_each_pair's_order": {"agree": 7, "disagree": 0, "too_close_to_tell": 3}, "mean_difference": -0.12, "mean_absolute_difference_as_percent_of_the_mean_size": 18.2, "mean_absolute_difference_in_changes_between_members_as_percent_of_their_mean_size": 39.3}, "PBEsol against r²SCAN+rVV10": {"on_each_member's_sign": {"agree": 3, "disagree": 0}, "on_each_pair's_order": {"agree": 1, "disagree": 0, "too_close_to_tell": 2}, "mean_difference": -0.207, "mean_absolute_difference_as_percent_of_the_mean_size": 29.0, "mean_absolute_difference_in_changes_between_members_as_percent_of_their_mean_size": 172.4}, "HSE06+D3(BJ) against r²SCAN+rVV10": {"on_each_member's_sign": {"agree": 3, "disagree": 0}, "on_each_pair's_order": {"agree": 3, "disagree": 0}, "mean_difference": -0.117, "mean_absolute_difference_as_percent_of_the_mean_size": 16.2, "mean_absolute_difference_in_changes_between_members_as_percent_of_their_mean_size": 34.5}}}, {"quantity": "binding of the last atom, against a lone adatom, in eV", "methods_and_checks": ["Slab DFT in our DFT code, on the lowest flat and heaped clusters that a search with learned potentials and DFT found. Each semilocal method relaxed those, and any hybrid's or VASP's values are single points. A positive binding is a gain. One that breaks or much stretches a bond of the slab counts as reacted, and is used only where no other was found, or where most clusters react. A cluster is heaped if an atom sits on top of others, or stands over 1.2 Å above one and clearly further from the slab, so an upright one counts. Any other is called flat, and can be tilted, puckered or even three-dimensional. Either may be a saddle. This method missed our own marks against measurements. In r²SCAN+rVV10, dimers' binding on metals had a median error of 47% (0.09 eV; always guessing the measured median gives 34%), too strong in 6 of 14, with the right sign in 10 of 11 changes over 0.1 eV. Lone atoms' binding, nearly all on metals, had a median error of 26% (0.53 eV; always guessing the measured median gives 15%), too strong in 21 of 26, with the right sign in 48 of 62 changes over 0.1 eV. Whether the flat cluster of six is the lower gave the observed wetting in 50 of 59 pairs, and wrongly said 'wets' in 9 and 'does not wet' in 0, while guessing that metals alone are wetted gets 50. No nitride, silica or passivated face was among these. The search can miss a form's lowest cluster, and the slab, its mesh or a sheet's cell can be too small. A search of twice the effort from another seed, on 25 random pairs whose surface mostly stays intact, ended over 0.1 eV lower for 8 of 129 structures and as much higher for 1 (by at most 1.2 eV, or 11% of that one's binding against free atoms). It found 6 forms that the first hadn't, and missed 3. With a denser mesh (and a metal one layer thicker) or a wider sheet, the binding per atom of 12 clusters of four against free atoms moved by at most 0.09 eV (2%). Heaped less flat moved by at most 0.11 eV (10% of its mean size), but for one case whose new search missed the lowest heap, by 2.0 eV."], "members": [{"member": "2 atoms", "note": "Its own record lists doubts.", "r²SCAN+rVV10": 0.0, "PBEsol": -0.05, "rev-vdW-DF2": 0.08, "HSE06+D3(BJ)": -0.11}, {"member": "3 atoms", "note": "In r²SCAN+rVV10 the lone adatom has sunk into the surface, while 2 of the 3 atoms of the cluster that the energies use lie over 1.5 Å higher. So its bindings against lone adatoms include the cost of bringing those up, and don't say how atoms bind when they meet on top of the surface. Its flat form's atoms differ in height by 1.0 Å, so that form isn't a level layer. Its heaped form reaches 1.3 Å deeper than the flat one, into the surface or a hollow of it, and so isn't a mound on top. A reacted structure lies 0.7 eV lower in r²SCAN+rVV10. Its own record lists doubts.", "r²SCAN+rVV10": 0.29, "PBEsol": -0.2, "rev-vdW-DF2": 0.33}, {"member": "4 atoms", "note": "In r²SCAN+rVV10 the lone adatom has sunk into the surface, while 2 of the 4 atoms of the cluster that the energies use lie over 1.5 Å higher. So its bindings against lone adatoms include the cost of bringing those up, and don't say how atoms bind when they meet on top of the surface. Its flat form's atoms differ in height by 1.0 Å, so that form isn't a level layer. Its heaped form reaches 1.2 Å deeper than the flat one, into the surface or a hollow of it, and so isn't a mound on top. Its own record lists doubts.", "r²SCAN+rVV10": 0.68, "PBEsol": 0.47, "rev-vdW-DF2": 0.41}, {"member": "5 atoms", "note": "In r²SCAN+rVV10 the lone adatom has sunk into the surface, while 3 of the 5 atoms of the cluster that the energies use lie over 1.5 Å higher. So its bindings against lone adatoms include the cost of bringing those up, and don't say how atoms bind when they meet on top of the surface. Its flat form's atoms differ in height by 1.3 Å, so that form isn't a level layer. Its heaped form reaches 2.3 Å deeper than the flat one, into the surface or a hollow of it, and so isn't a mound on top. A reacted structure lies 0.6 eV lower in r²SCAN+rVV10. Its own record lists doubts.", "r²SCAN+rVV10": 0.05, "rev-vdW-DF2": 0.38}, {"member": "6 atoms", "note": "In r²SCAN+rVV10 the lone adatom has sunk into the surface, while 4 of the 6 atoms of the cluster that the energies use lie over 1.5 Å higher. So its bindings against lone adatoms include the cost of bringing those up, and don't say how atoms bind when they meet on top of the surface. Its flat form's atoms differ in height by 1.5 Å, so that form isn't a level layer. A reacted structure lies 0.9 eV lower in r²SCAN+rVV10. Its own record lists doubts.", "r²SCAN+rVV10": 0.21, "rev-vdW-DF2": 0.28}], "agreement": {"margin": 0.05, "all methods": {"on_each_member's_sign": {"agree": 2, "disagree": 2, "too_close_to_tell": 1}, "on_each_pair's_order": {"agree": 4, "disagree": 2, "too_close_to_tell": 4}}, "rev-vdW-DF2 against r²SCAN+rVV10": {"on_each_member's_sign": {"agree": 3, "disagree": 0, "too_close_to_tell": 2}, "on_each_pair's_order": {"agree": 5, "disagree": 1, "too_close_to_tell": 4}, "mean_difference": 0.05, "mean_absolute_difference_as_percent_of_the_mean_size": 64.2, "mean_absolute_difference_in_changes_between_members_as_percent_of_their_mean_size": 77.5}, "PBEsol against r²SCAN+rVV10": {"on_each_member's_sign": {"agree": 1, "disagree": 1, "too_close_to_tell": 1}, "on_each_pair's_order": {"agree": 2, "disagree": 1}, "mean_difference": -0.25, "mean_absolute_difference_as_percent_of_the_mean_size": 77.3, "mean_absolute_difference_in_changes_between_members_as_percent_of_their_mean_size": 64.7}}}, {"quantity": "energy per atom over the bulk metal, in eV", "methods_and_checks": ["Slab DFT in our DFT code, on the lowest flat and heaped clusters that a search with learned potentials and DFT found. Each semilocal method relaxed those, and any hybrid's or VASP's values are single points. A positive binding is a gain. One that breaks or much stretches a bond of the slab counts as reacted, and is used only where no other was found, or where most clusters react. A cluster is heaped if an atom sits on top of others, or stands over 1.2 Å above one and clearly further from the slab, so an upright one counts. Any other is called flat, and can be tilted, puckered or even three-dimensional. Either may be a saddle. This method missed our own marks against measurements. In r²SCAN+rVV10, dimers' binding on metals had a median error of 47% (0.09 eV; always guessing the measured median gives 34%), too strong in 6 of 14, with the right sign in 10 of 11 changes over 0.1 eV. Lone atoms' binding, nearly all on metals, had a median error of 26% (0.53 eV; always guessing the measured median gives 15%), too strong in 21 of 26, with the right sign in 48 of 62 changes over 0.1 eV. Whether the flat cluster of six is the lower gave the observed wetting in 50 of 59 pairs, and wrongly said 'wets' in 9 and 'does not wet' in 0, while guessing that metals alone are wetted gets 50. No nitride, silica or passivated face was among these. The search can miss a form's lowest cluster, and the slab, its mesh or a sheet's cell can be too small. A search of twice the effort from another seed, on 25 random pairs whose surface mostly stays intact, ended over 0.1 eV lower for 8 of 129 structures and as much higher for 1 (by at most 1.2 eV, or 11% of that one's binding against free atoms). It found 6 forms that the first hadn't, and missed 3. With a denser mesh (and a metal one layer thicker) or a wider sheet, the binding per atom of 12 clusters of four against free atoms moved by at most 0.09 eV (2%). Heaped less flat moved by at most 0.11 eV (10% of its mean size), but for one case whose new search missed the lowest heap, by 2.0 eV."], "members": [{"member": "2 atoms", "note": "Its own record lists doubts.", "r²SCAN+rVV10": 0.1, "PBEsol": -0.14, "rev-vdW-DF2": 0.1}, {"member": "3 atoms", "note": "Its flat form's atoms differ in height by 1.0 Å, so that form isn't a level layer. Its heaped form reaches 1.3 Å deeper than the flat one, into the surface or a hollow of it, and so isn't a mound on top. A reacted structure lies 0.7 eV lower in r²SCAN+rVV10. Its own record lists doubts.", "r²SCAN+rVV10": 0.0, "PBEsol": -0.08, "rev-vdW-DF2": 0.0}, {"member": "4 atoms", "note": "Its flat form's atoms differ in height by 1.0 Å, so that form isn't a level layer. Its heaped form reaches 1.2 Å deeper than the flat one, into the surface or a hollow of it, and so isn't a mound on top. Its own record lists doubts.", "r²SCAN+rVV10": -0.14, "PBEsol": -0.22, "rev-vdW-DF2": -0.07}, {"member": "5 atoms", "note": "Its flat form's atoms differ in height by 1.3 Å, so that form isn't a level layer. Its heaped form reaches 2.3 Å deeper than the flat one, into the surface or a hollow of it, and so isn't a mound on top. A reacted structure lies 0.6 eV lower in r²SCAN+rVV10. Its own record lists doubts.", "r²SCAN+rVV10": -0.1, "rev-vdW-DF2": -0.1}, {"member": "6 atoms", "note": "Its flat form's atoms differ in height by 1.5 Å, so that form isn't a level layer. A reacted structure lies 0.9 eV lower in r²SCAN+rVV10. Its own record lists doubts.", "r²SCAN+rVV10": -0.1, "rev-vdW-DF2": -0.11}], "agreement": {"margin": 0.04, "all methods": {"on_each_member's_sign": {"agree": 3, "disagree": 1, "too_close_to_tell": 1}, "on_each_pair's_order": {"agree": 6, "disagree": 1, "too_close_to_tell": 3}}, "rev-vdW-DF2 against r²SCAN+rVV10": {"on_each_member's_sign": {"agree": 4, "disagree": 0, "too_close_to_tell": 1}, "on_each_pair's_order": {"agree": 7, "disagree": 0, "too_close_to_tell": 3}, "mean_difference": 0.012, "mean_absolute_difference_as_percent_of_the_mean_size": 18.2, "mean_absolute_difference_in_changes_between_members_as_percent_of_their_mean_size": 27.6}, "PBEsol against r²SCAN+rVV10": {"on_each_member's_sign": {"agree": 1, "disagree": 1, "too_close_to_tell": 1}, "on_each_pair's_order": {"agree": 2, "disagree": 1}, "mean_difference": -0.133, "mean_absolute_difference_as_percent_of_the_mean_size": 166.7, "mean_absolute_difference_in_changes_between_members_as_percent_of_their_mean_size": 66.7}}}]}